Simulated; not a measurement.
{"formula": "Hf5Ti5Si6", "space_group": "Amm2", "property": "plasma frequency and Fermi velocity", "method": {"name": "r²SCAN", "program": "The DFT code and BoltzTraP2 26.3.1", "known_error": "In our tests on 28 metals, its plasma frequencies missed the measured ones by 13% in the median and were mostly too high, most of all in the magnets Fe and FeSn, at 1.7 and 2.6 times the measured."}, "notes": ["BoltzTraP2 interpolated the bands from 150 irreducible k-points. The sums over the Fermi surface are at 300 K, without spin–orbit coupling. The plasma frequency is Drude's, unscreened. All electrons are taken to have one mean free path λ, which isn't calculated. Correlations that make electrons heavier are left out."], "structure": {"cell": {"a": 5.239, "b": 13.206, "c": 7.716}, "sites": [["Hf", "2a", 0, 0, 0], ["Hf", "4d", 0, 0.1233, 0.378], ["Hf", "4e", 0.5, 0.1245, 0.1291], ["Ti", "2b", 0.5, 0, 0.5138], ["Ti", "8f", 0.2502, 0.1672, 0.7542], ["Si", "2a", 0, 0, 0.6509], ["Si", "2b", 0.5, 0, 0.8532], ["Si", "4d", 0, 0.1992, 0.055], ["Si", "4e", 0.5, 0.1953, 0.4541]], "relaxed_in": "r²SCAN", "starting_structure": "a guess, made by putting other elements into another crystal's structure, and relaxing or resizing it with learned potentials"}, "values": {"plasma_frequency_eV": 2.64, "rms_fermi_velocity_1e5_m_per_s": 3.35, "resistivity_times_mean_free_path_1e-16_ohm_m2": 24.4, "lowest_plasma_frequency_eV": 2.39, "highest_plasma_frequency_eV": 3.07, "resistivity_times_mean_free_path_along_best_axis_1e-16_ohm_m2": 17.8, "resistivity_times_mean_free_path_along_worst_axis_1e-16_ohm_m2": 30.3}, "ground_state": {"method": "r²SCAN", "program": "dft", "energy_above_hull_meV_per_atom": 3, "magnetic_order": "none"}, "notes_on_the_results": {"notes": ["The plasma frequency is 3.07 eV along a, 2.41 along b and 2.39 along c, with a root mean square of 2.64. On their own k-mesh, these sums have 0.40 states per eV and atom at the Fermi level.", "The resistivity times λ is 17.8 × 10⁻¹⁶ Ω m² along a, 29.6 along b and 30.3 along c, with a harmonic mean of 24.4."]}, "run_times": {"this_property": ["r²SCAN single point with band energies, 3 runs (16 atoms, 150 k-points): from 13 s (bands at 60 k-points) to 56 s (bands at 320 k-points) on 16 vCPUs, summing to 2.1 min.", "BoltzTraP2, band interpolation and Boltzmann transport, 2 runs (16 atoms, 7 bands): 2 s (150 irreducible k-points) and 3 s (60 irreducible k-points) on 4 vCPUs (AMD EPYC).", "Together these used 34 vCPU-minutes."]}}